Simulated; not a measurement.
{"material": "I-42m Cu₂CdSiTe₄(110) on Aea2 Si₂CN₄(100)", "family": "junctions of semiconductors and insulators", "design": {"substrate": "Si2CN4", "film": "Cu2CdSiTe4", "fit": 1}, "method": "One abrupt interface between two stoichiometric slabs in vacuum, at 0 K, with the film strained to the substrate. Indices are on the axes of each space group's standard setting. Each crystal was relaxed beforehand in r²SCAN+rVV10 in VASP. The learned potential PET-MAD ranked its faces and endings, and with D3 chose the arrangement, and but for magnetic metals and some other magnets set the film's thinning and inner displacements and each slab's far face, which DFT holds as they are. r²SCAN+rVV10 in our DFT code (PAW, 480 eV, dipole correction) relaxed up to 6 Å on each side of the interface, and the same atoms of each slab alone, for up to three pairs of endings. The values are those of the pair with the highest work of separation less the cost of its two cuts, which is the potential's less what the bare slabs gain in DFT. Band edges are those of the unstrained bulk crystals in HSE06, plus any spin–orbit shift from r²SCAN in VASP, lined up by the atoms' potentials in each slab's middle, and followed to the interface along any field there.", "check_against_measurements": {"summary": "The valence offsets were compared with published measurements on 103 pairs, whatever face was measured, and the conduction offsets on 40, many of them derived from measured gaps. They were 0.91 and 0.93 eV off (root mean square). Half of the valence offsets were within 0.38 eV, but 19 missed by over 1 eV, and the worst by 3.9 eV. Sorted afterwards, those with a face that is said to be made neutral by a partly filled plane, or with a warning of a field, did no better than predicting no change, and those with a gap of over 6 eV were about 1.2 eV off. The work and the dipole are unchecked. About a fifth of the library was added after this comparison: most of its magnets, ordered alloys and semimetals, every crystal of over 24 atoms, and those with Pr, Nd or a noble gas.", "properties": {"valence offset": {"bar": "missed, with a mean error in a change of 0.92 eV, against a bar of 0.35 and 1.76 for predicting no change", "least_change_taken_as_resolved": "0.95 eV"}, "conduction offset": {"bar": "missed, with a mean error in a change of 0.70 eV, against a bar of 0.35 and 1.42 for predicting no change", "least_change_taken_as_resolved": "0.95 eV"}}}, "known_limit": "Our DFT code often warns that a k-mesh, which is shifted off Γ, lacks the crystal's symmetry. For 107 bulk crystals with that warning, the HSE06 gaps were within 0.1 eV of VASP's. Its effect on the slabs is untested.", "warnings": ["Nothing tests how far the two crystals would react in time, or whether this interface could be grown. Other faces, endings or oxygen contents can give very different values."], "caution": "Some of these results are doubtful; see the notes after them.", "substrate": {"formula": "Si2CN4", "space_group": "Aea2", "lattice_lengths_A": [5.447, 13.937, 4.835], "face": "(100)", "cells_in_the_ending": 1, "outer_planes_before_relaxing": "SiN, CN₂ at 0.7 Å, SiN at 1.3 Å, SiN at 2.8 Å", "on_the_relaxed_bare_face": "each element's outermost atom lies at a depth of 0.0 Å for N, 0.4 Å for C and 0.5 Å for Si", "hse06_gap_eV": 5.77, "r2scan_rvv10_gap_without_spin_orbit_coupling_eV": 4.9, "spin_orbit_coupling_included": false, "bare_ionisation_energy_eV": 7.69, "bare_electron_affinity_eV": 1.92}, "film": {"formula": "Cu2CdSiTe4", "space_group": "I-42m", "lattice_lengths_A": [6.119, 6.119, 11.788], "face": "(110)", "cells_in_the_ending": 1, "outer_planes_before_relaxing": "CuTe, CdSiTe₂ at 2.2 Å (the cut goes through a plane of Cu₂Te₂, and leaves it partly filled, with CuTe)", "on_the_relaxed_bare_face": "each element's outermost atom lies at a depth of 0.0 Å for Te, 0.8 Å for Cu, 2.1 Å for Si and 2.8 Å for Cd", "note": "The lattice lengths are the unstrained crystal's, and the bare levels the strained film's.", "hse06_gap_eV": 1.14, "r2scan_rvv10_gap_without_spin_orbit_coupling_eV": 0.75, "spin_orbit_coupling_included": true, "bare_ionisation_energy_eV": 5.43, "bare_electron_affinity_eV": 4.29}, "fit": "2 cells of Cu₂CdSiTe₄(110) on 3 of Si₂CN₄(100), with [1-11] along [011], in 101.1 Å² and 243 atoms; the film is strained by +1.4% and −2.2% in the plane and +0.1% along its normal", "values": {"valence_offset_eV": 2.13, "conduction_offset_eV": -2.5, "work_of_separation_J_per_m2": 0.45, "shortest_distance_across_A": 1.91, "interface_dipole_eV": -0.13, "alignment": "straddling (type I), with the lower conduction edge in Cu₂CdSiTe₄ and the higher valence edge in Cu₂CdSiTe₄"}, "standard_errors": {}, "definitions": {"valence_offset_eV": "The film's valence edge less the substrate's.", "conduction_offset_eV": "The film's conduction edge less the substrate's.", "work_of_separation_J_per_m2": "The energy to part the interface into two relaxed slabs, with the film still strained.", "shortest_distance_across_A": "The shortest distance between an atom of the substrate and one of the film.", "interface_dipole_eV": "How far joining raises the film's levels against the substrate's, from where a common vacuum level puts them."}, "search": ["the learned potential PET-MAD, with D3's dispersion, relaxed 32 placings, and has a work of separation of 0.52 J/m² for this one", "Si₂CN₄ ends, before relaxing and in one cell of its face, in SiN, CN₂ at 0.7 Å, SiN at 1.3 Å, SiN at 2.8 Å", "Cu₂CdSiTe₄ ends, before relaxing and in one cell of its face, in CuTe, CdSiTe₂ at 2.2 Å (the cut goes through a plane of Cu₂Te₂, and leaves it partly filled, with CuTe)"], "other_endings": [], "bonding": "shortest distance across 1.91 Å (Cu–N, the film's atom first); contacts within 1.17 times their covalent radii and 0.7 Å of both atoms' shortest: Cu–N 2.0 per nm² at 1.91–1.96 Å, Cu–Si 2.0 per nm² at 2.51–2.55 Å, Te–Si 1.0 per nm² at 2.88 Å", "structure": {"cell_A": [[-2.418, 6.968, 0.0], [-12.088, -6.968, 0.0], [0.0, 0.0, 60.48]], "symbols": "N Si N C N Si N N Si N C N Si N N Si N C N Si N N Si N C N Si N N Si N C N Si N N Si N C N Si N N Si N C N Si N N Si N C N Si N N Si N C N Si N N Si N C N Si N N Si N C N Si N N Si N C N Si N N Si N C N Si N N Si N C N Si N N Si N C N Si N N Si N C N Si N N Si N C N Si N N Si N C N Si N N Si N C N Si N N Si N C N Si N N Si N C N Si N Cu Te Cd Si Te Te Te Cu Cu Te Cd Si Te Te Te Cu Cu Te Cd Si Te Te Te Cu Cu Te Cd Si Te Te Te Cu Cu Te Cd Si Te Te Te Cu Cu Te Cd Si Te Te Te Cu Cu Te Cd Si Te Te Te Cu Cu Te Cd Si Te Te Te Cu Cu Te Cd Si Te Te Te Cu Cu Te Cd Si Te Te Te Cu Cu Te Cd Si Te Te Te Cu Cu Te Cd Si Te Te Te Cu", "substrate_atoms": 147, "positions_from_the_learned_potential_A": [[-5.57, 2.68, 7.62], [-7.06, 2.33, 8.12], [-7.78, 0.84, 8.05], [-7.54, -0.37, 8.08], [-4.99, 5.42, 8.11], [-4.86, 3.79, 8.64], [-8.01, 3.5, 8.92], [-5.57, 3.74, 10.26], [-7.25, 4.1, 10.38], [-5.11, -1.2, 10.56], [-5.05, -0.04, 10.86], [-5.06, 1.13, 11.14], [-4.83, 2.79, 11.48], [-8.0, 3.19, 11.64], [-5.57, 3.17, 12.99], [-7.25, 2.82, 13.15], [-7.53, 1.2, 13.53], [-7.5, -0.0, 13.67], [-2.69, -1.2, 13.82], [-4.83, 4.15, 14.2], [-5.57, -3.17, 14.35], [-5.57, 3.8, 15.72], [-7.25, 4.15, 15.87], [-5.11, -1.2, 16.26], [-5.08, -0.0, 16.4], [-5.11, 1.2, 16.54], [-4.83, 2.82, 16.92], [-7.99, 3.17, 17.08], [-5.57, 3.17, 18.44], [-7.25, 2.82, 18.6], [-7.53, 1.2, 18.98], [-7.5, -0.0, 19.12], [-2.69, -1.2, 19.26], [-4.83, 4.15, 19.65], [-5.57, -3.17, 19.8], [-5.57, 3.78, 21.16], [-4.82, -2.78, 21.29], [-4.99, -1.12, 21.61], [-5.05, 0.04, 21.92], [-5.16, 1.19, 22.26], [-4.86, 2.84, 22.42], [-7.99, 3.27, 22.53], [-5.6, 3.44, 23.91], [-7.34, 3.22, 24.15], [-7.52, 1.58, 24.64], [-7.48, 0.43, 24.29], [-2.81, -0.99, 25.08], [-4.62, 4.47, 24.77], [-5.6, -2.61, 25.14], [-12.82, -4.29, 7.62], [-2.22, 2.33, 8.12], [-2.95, 0.84, 8.05], [-2.7, -0.37, 8.08], [-12.24, -1.54, 8.11], [-12.11, -3.18, 8.64], [-3.17, 3.5, 8.92], [-12.83, -3.23, 10.26], [-2.42, 4.1, 10.38], [-2.69, 5.76, 10.56], [-0.22, -0.04, 10.86], [-12.32, -5.84, 11.14], [-12.08, -4.18, 11.48], [-3.16, 3.19, 11.64], [-12.82, -3.8, 12.99], [-2.41, 2.82, 13.15], [-2.69, 1.2, 13.53], [-2.66, 0.0, 13.67], [-12.36, -1.2, 13.82], [-12.08, -2.82, 14.2], [-3.15, 3.8, 14.35], [-12.82, -3.17, 15.72], [-2.41, 4.15, 15.87], [-2.69, 5.77, 16.26], [-0.24, -0.0, 16.4], [-12.36, -5.77, 16.54], [-12.08, -4.15, 16.92], [-3.15, 3.17, 17.08], [-12.82, -3.8, 18.44], [-2.41, 2.82, 18.6], [-2.69, 1.2, 18.98], [-2.66, 0.0, 19.12], [-12.36, -1.2, 19.26], [-12.08, -2.82, 19.65], [-3.15, 3.8, 19.8], [-12.84, -3.2, 21.16], [-2.42, 4.14, 21.31], [-2.68, 5.78, 21.74], [-0.19, -0.01, 21.93], [-12.27, -5.79, 22.17], [-12.06, -4.14, 22.38], [-3.16, 3.18, 22.55], [-12.8, -3.63, 23.9], [-2.39, 2.97, 24.1], [-2.51, 1.34, 24.59], [-2.61, 0.18, 24.82], [-12.48, -0.9, 24.46], [-11.87, -2.42, 24.62], [-3.14, 3.99, 25.22], [-7.99, -4.29, 7.62], [-9.48, -4.64, 8.12], [-12.62, 0.84, 8.05], [-12.38, -0.37, 8.08], [-7.4, -1.54, 8.11], [-7.27, -3.18, 8.64], [-10.42, -3.47, 8.92], [-7.99, -3.23, 10.26], [-9.67, -2.87, 10.38], [-9.94, -1.2, 10.56], [-9.89, -0.04, 10.86], [-9.9, 1.13, 11.14], [-9.67, 2.79, 11.48], [-10.42, -3.78, 11.64], [-7.99, -3.8, 12.99], [-9.66, -4.15, 13.15], [-12.36, 1.2, 13.53], [-12.33, -0.0, 13.67], [-7.53, -1.2, 13.82], [-7.25, -2.82, 14.2], [-10.41, -3.17, 14.35], [-7.99, -3.17, 15.72], [-9.66, -2.82, 15.87], [-9.94, -1.2, 16.26], [-9.91, 0.0, 16.4], [-9.94, 1.2, 16.54], [-7.25, -4.15, 16.92], [-10.41, -3.8, 17.08], [-7.99, -3.8, 18.44], [-9.66, -4.15, 18.6], [-12.36, 1.2, 18.98], [-12.33, -0.0, 19.12], [-7.53, -1.2, 19.26], [-7.25, -2.82, 19.65], [-10.41, -3.17, 19.8], [-8.0, -3.15, 21.16], [-9.66, -2.73, 21.29], [-9.94, -1.09, 21.63], [-9.9, 0.08, 21.9], [-9.94, 1.24, 22.22], [-7.24, -4.06, 22.42], [-10.42, -3.67, 22.56], [-7.99, -3.49, 23.89], [-9.63, -3.84, 24.1], [-9.81, -5.48, 24.59], [-12.29, 0.31, 24.52], [-7.51, -0.74, 23.95], [-7.13, -2.21, 24.73], [-10.39, -2.78, 25.22], [-4.6, 0.96, 52.02], [-4.88, 3.21, 52.86], [-1.41, 0.68, 50.02], [-6.05, 3.67, 50.75], [-3.77, -0.73, 50.49], [-1.29, 3.25, 50.91], [-4.79, 2.83, 48.66], [-2.31, 3.54, 48.58], [-4.86, 0.29, 48.4], [-2.32, 6.18, 48.22], [-6.03, 3.69, 46.28], [-1.21, 0.2, 46.28], [-1.4, 2.73, 46.28], [-3.65, -0.47, 46.28], [-2.36, 6.23, 44.29], [-4.83, 0.19, 44.11], [-2.41, 3.68, 44.12], [-4.77, 2.74, 43.94], [-1.19, 0.2, 41.95], [-6.05, 3.68, 41.95], [-3.82, -0.75, 41.95], [-1.23, 3.01, 41.95], [-4.78, 2.74, 39.96], [-2.41, 3.67, 39.78], [-4.82, 0.19, 39.79], [-2.35, 6.23, 39.61], [-6.03, 3.69, 37.62], [-1.21, 0.2, 37.62], [-1.4, 2.73, 37.62], [-3.65, -0.47, 37.62], [-2.36, 6.23, 35.63], [-4.83, 0.19, 35.45], [-2.41, 3.68, 35.46], [-4.77, 2.74, 35.28], [-1.19, 0.2, 33.29], [-6.05, 3.68, 33.29], [-3.82, -0.75, 33.29], [-1.23, 3.01, 33.29], [-4.76, 2.72, 31.33], [-2.43, 3.78, 31.14], [-4.74, 0.09, 31.02], [-2.37, 6.34, 31.0], [-6.44, 4.0, 29.49], [-1.23, 0.31, 28.99], [-1.56, 2.9, 28.9], [-3.65, -0.33, 28.73], [-14.22, -0.18, 27.16], [-2.42, 4.28, 26.99], [-11.85, 0.96, 52.02], [-9.71, -3.76, 52.86], [-8.66, 0.68, 50.02], [-10.88, -3.3, 50.75], [-11.02, -0.73, 50.49], [-8.54, 3.25, 50.91], [-9.63, -4.14, 48.66], [-7.14, -3.43, 48.58], [-12.11, 0.29, 48.4], [-7.16, -0.79, 48.22], [-10.86, -3.28, 46.28], [-8.46, 0.2, 46.28], [-8.66, 2.73, 46.28], [-10.9, -0.47, 46.28], [-7.19, -0.74, 44.29], [-12.08, 0.19, 44.11], [-7.24, -3.29, 44.12], [-9.61, -4.23, 43.94], [-8.45, 0.2, 41.95], [-10.88, -3.29, 41.95], [-11.07, -0.75, 41.95], [-8.48, 3.01, 41.95], [-9.61, -4.22, 39.96], [-7.25, -3.29, 39.78], [-12.08, 0.19, 39.79], [-7.19, -0.74, 39.61], [-10.86, -3.28, 37.62], [-8.46, 0.2, 37.62], [-8.66, 2.73, 37.62], [-10.9, -0.47, 37.62], [-7.19, -0.74, 35.63], [-12.08, 0.19, 35.45], [-7.24, -3.29, 35.46], [-9.61, -4.23, 35.28], [-8.45, 0.2, 33.29], [-10.88, -3.29, 33.29], [-11.07, -0.75, 33.29], [-8.48, 3.01, 33.29], [-9.55, -4.25, 31.32], [-7.1, -3.38, 30.99], [-11.99, 0.09, 31.0], [-7.15, -0.79, 31.08], [-11.18, -2.95, 29.49], [-8.47, 0.13, 29.1], [-8.73, 2.64, 28.74], [-10.92, -0.35, 28.67], [-7.09, -1.15, 27.44], [-9.1, -1.95, 26.31]], "relaxed_positions_A": [[-5.57, 2.68, 7.62], [-7.06, 2.33, 8.12], [-7.78, 0.84, 8.05], [-7.54, -0.37, 8.08], [-4.99, 5.42, 8.11], [-4.86, 3.79, 8.64], [-8.01, 3.5, 8.92], [-5.57, 3.74, 10.26], [-7.25, 4.1, 10.38], [-5.11, -1.2, 10.56], [-5.05, -0.04, 10.86], [-5.06, 1.13, 11.14], [-4.83, 2.79, 11.48], [-8.0, 3.19, 11.64], [-5.57, 3.17, 12.99], [-7.25, 2.82, 13.15], [-7.53, 1.2, 13.53], [-7.5, 0.0, 13.67], [-2.69, -1.2, 13.82], [-4.83, 4.15, 14.2], [-5.57, -3.17, 14.35], [-5.57, 3.8, 15.72], [-7.25, 4.15, 15.87], [-5.11, -1.2, 16.26], [-5.08, 0.0, 16.4], [-5.11, 1.2, 16.54], [-4.83, 2.82, 16.92], [-7.99, 3.17, 17.08], [-5.57, 3.17, 18.44], [-7.25, 2.82, 18.6], [-7.53, 1.2, 18.98], [-7.5, 0.0, 19.12], [-2.69, -1.2, 19.26], [-4.83, 4.15, 19.65], [-5.57, -3.17, 19.8], [-5.57, 3.78, 21.16], [-4.83, -2.78, 21.3], [-5.0, -1.12, 21.6], [-5.08, 0.04, 21.92], [-5.21, 1.2, 22.24], [-4.86, 2.84, 22.41], [-7.99, 3.27, 22.53], [-5.59, 3.43, 23.89], [-7.33, 3.22, 24.15], [-7.52, 1.58, 24.64], [-7.49, 0.43, 24.3], [-2.68, -1.07, 25.22], [-4.58, 4.39, 24.82], [-5.62, -2.62, 25.12], [-12.82, -4.29, 7.62], [-2.22, 2.33, 8.12], [-2.95, 0.84, 8.05], [-2.7, -0.37, 8.08], [-12.24, -1.54, 8.11], [-12.11, -3.18, 8.64], [-3.17, 3.5, 8.92], [-12.83, -3.23, 10.26], [-2.42, 4.1, 10.38], [-2.69, 5.76, 10.56], [-0.22, -0.04, 10.86], [-12.32, -5.84, 11.14], [-12.08, -4.18, 11.48], [-3.16, 3.19, 11.64], [-12.82, -3.8, 12.99], [-2.41, 2.82, 13.15], [-2.69, 1.2, 13.53], [-2.66, 0.0, 13.67], [-12.36, -1.2, 13.82], [-12.08, -2.82, 14.2], [-3.15, 3.8, 14.35], [-12.82, -3.17, 15.72], [-2.41, 4.15, 15.87], [-2.69, 5.77, 16.26], [-0.24, 0.0, 16.4], [-12.36, -5.77, 16.54], [-12.08, -4.15, 16.92], [-3.15, 3.17, 17.08], [-12.82, -3.8, 18.44], [-2.41, 2.82, 18.6], [-2.69, 1.2, 18.98], [-2.66, 0.0, 19.12], [-12.36, -1.2, 19.26], [-12.08, -2.82, 19.65], [-3.15, 3.8, 19.8], [-12.84, -3.18, 21.17], [-2.42, 4.15, 21.33], [-2.72, 5.78, 21.74], [-0.21, 0.01, 21.91], [-12.26, -5.77, 22.1], [-12.06, -4.11, 22.4], [-3.17, 3.16, 22.54], [-12.82, -3.71, 23.92], [-2.39, 2.86, 24.07], [-2.63, 1.21, 24.46], [-2.63, 0.08, 24.83], [-12.29, -0.99, 24.32], [-12.05, -2.54, 24.95], [-3.12, 3.82, 25.27], [-7.99, -4.29, 7.62], [-9.48, -4.64, 8.12], [-12.62, 0.84, 8.05], [-12.38, -0.37, 8.08], [-7.4, -1.54, 8.11], [-7.27, -3.18, 8.64], [-10.42, -3.47, 8.92], [-7.99, -3.23, 10.26], [-9.67, -2.87, 10.38], [-9.94, -1.2, 10.56], [-9.89, -0.04, 10.86], [-9.9, 1.13, 11.14], [-9.67, 2.79, 11.48], [-10.42, -3.78, 11.64], [-7.99, -3.8, 12.99], [-9.66, -4.15, 13.15], [-12.36, 1.2, 13.53], [-12.33, 0.0, 13.67], [-7.53, -1.2, 13.82], [-7.25, -2.82, 14.2], [-10.41, -3.17, 14.35], [-7.99, -3.17, 15.72], [-9.66, -2.82, 15.87], [-9.94, -1.2, 16.26], [-9.91, 0.0, 16.4], [-9.94, 1.2, 16.54], [-7.25, -4.15, 16.92], [-10.41, -3.8, 17.08], [-7.99, -3.8, 18.44], [-9.66, -4.15, 18.6], [-12.36, 1.2, 18.98], [-12.33, 0.0, 19.12], [-7.53, -1.2, 19.26], [-7.25, -2.82, 19.65], [-10.41, -3.17, 19.8], [-8.0, -3.16, 21.15], [-9.66, -2.74, 21.3], [-9.91, -1.08, 21.56], [-9.9, 0.08, 21.89], [-9.94, 1.24, 22.22], [-7.26, -4.06, 22.43], [-10.42, -3.66, 22.56], [-8.02, -3.5, 23.89], [-9.67, -3.88, 24.12], [-9.81, -5.55, 24.47], [-12.23, 0.22, 24.41], [-7.53, -0.75, 23.96], [-7.16, -2.23, 24.74], [-10.45, -2.92, 25.31], [-4.44, 1.02, 51.95], [-4.72, 3.27, 52.79], [-1.25, 0.74, 49.95], [-5.89, 3.73, 50.68], [-3.61, -0.67, 50.42], [-1.13, 3.31, 50.84], [-4.63, 2.89, 48.59], [-2.15, 3.6, 48.51], [-4.7, 0.35, 48.33], [-2.16, 6.24, 48.16], [-5.87, 3.75, 46.21], [-1.05, 0.26, 46.22], [-1.24, 2.79, 46.22], [-3.49, -0.42, 46.21], [-2.2, 6.29, 44.23], [-4.67, 0.25, 44.04], [-2.24, 3.74, 44.06], [-4.61, 2.8, 43.87], [-1.03, 0.26, 41.88], [-5.88, 3.74, 41.89], [-3.66, -0.69, 41.89], [-1.07, 3.07, 41.88], [-4.61, 2.8, 39.9], [-2.25, 3.73, 39.71], [-4.66, 0.25, 39.73], [-2.19, 6.29, 39.54], [-5.87, 3.75, 37.55], [-1.05, 0.26, 37.56], [-1.24, 2.79, 37.56], [-3.49, -0.42, 37.55], [-2.2, 6.29, 35.57], [-4.67, 0.25, 35.38], [-2.24, 3.74, 35.4], [-4.61, 2.8, 35.21], [-1.03, 0.26, 33.22], [-5.88, 3.74, 33.23], [-3.66, -0.69, 33.23], [-1.07, 3.07, 33.22], [-4.62, 2.75, 31.24], [-2.27, 3.77, 31.02], [-4.6, 0.14, 30.97], [-2.22, 6.33, 30.92], [-6.33, 4.06, 29.46], [-1.04, 0.33, 28.93], [-1.32, 2.93, 28.76], [-3.5, -0.27, 28.7], [-14.07, -0.05, 27.02], [-1.86, 4.42, 26.65], [-11.69, 1.02, 51.95], [-9.55, -3.7, 52.79], [-8.5, 0.74, 49.95], [-10.72, -3.24, 50.68], [-10.86, -0.67, 50.42], [-8.38, 3.31, 50.84], [-9.47, -4.08, 48.59], [-6.98, -3.37, 48.51], [-11.95, 0.35, 48.33], [-7.0, -0.73, 48.16], [-10.7, -3.22, 46.21], [-8.3, 0.26, 46.22], [-8.49, 2.79, 46.22], [-10.74, -0.42, 46.21], [-7.03, -0.68, 44.23], [-11.92, 0.25, 44.04], [-7.08, -3.23, 44.06], [-9.44, -4.17, 43.87], [-8.28, 0.26, 41.88], [-10.72, -3.23, 41.89], [-10.91, -0.69, 41.89], [-8.32, 3.07, 41.88], [-9.45, -4.16, 39.9], [-7.08, -3.23, 39.71], [-11.91, 0.25, 39.73], [-7.03, -0.68, 39.54], [-10.7, -3.22, 37.55], [-8.3, 0.26, 37.56], [-8.49, 2.79, 37.56], [-10.74, -0.42, 37.55], [-7.03, -0.68, 35.57], [-11.92, 0.25, 35.38], [-7.08, -3.23, 35.4], [-9.44, -4.17, 35.21], [-8.28, 0.26, 33.22], [-10.72, -3.23, 33.23], [-10.91, -0.69, 33.23], [-8.32, 3.07, 33.22], [-9.38, -4.22, 31.27], [-6.94, -3.34, 30.94], [-11.88, 0.16, 30.98], [-7.01, -0.76, 31.01], [-10.94, -2.94, 29.39], [-8.33, 0.19, 29.07], [-8.59, 2.7, 28.67], [-10.79, -0.3, 28.68], [-7.05, -1.16, 27.4], [-9.09, -2.05, 26.33]], "largest_force_eV_per_A": 0.026}, "notes_on_the_results": {"warnings": ["Cu₂CdSiTe₄'s bare levels, and so the dipole, are those of its partly filled plane, and may be far from a real surface's. So may the line-up, where the crystals hardly bond.", "The joined cell has rearranged, moving an atom of Cu in Cu₂CdSiTe₄ by 2.4 Å, and another search could end elsewhere.", "The crystals have begun to react or mix, and the values include that. These atoms have lost at least half of their shortest bonds to their own crystal, and are bonded to the other: 1 Cu of Cu₂CdSiTe₄ (from Te to N).", "Alone, the slab of Cu₂CdSiTe₄ has rearranged, moving an atom of Cu by 2.4 Å. Its bare levels are that slab's, and the work is measured against it."]}, "run_times": ["structure search with the learned potential PET-MAD and D3 (243 atoms): 951 s on 16 vCPUs (AMD EPYC).", "r²SCAN+rVV10 potentials and edges of a bulk crystal in our DFT code, 2 runs (8 to 14 atoms): 5 to 8 s each on 16 vCPUs (AMD EPYC).", "HSE06 band edges of a bulk crystal in our DFT code, 2 runs (8 to 14 atoms): 15 to 16 s each on 16 vCPUs (AMD EPYC).", "r²SCAN+rVV10 relaxation of a slab in our DFT code, 4 runs (96 to 243 atoms): 106 to 3,758 s each on 16 vCPUs (AMD EPYC).", "r²SCAN+rVV10 single point of a slab in our DFT code, 3 runs (96 to 243 atoms): 68 to 831 s each on 16 vCPUs (AMD EPYC)."]}